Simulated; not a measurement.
{"material": "VIr3", "structure_type": "space group Pm-3m", "space_group": "Pm-3m (221)", "method": "Plane-wave PAW DFT, on a perfect, fully ordered crystal. r²SCAN, PBEsol and RPBE each relaxed it at 0 K within its space group, and searched its primitive cell for a lower electronic or magnetic state. Each keeps its own lattice. The main method is r²SCAN, whose lattice and moments any further method takes, with no such search. Spin–orbit coupling is left out unless it's named. The values are thermal means at 295 K over the interpolated bands' Fermi surface, of both spins. ρλ is the resistivity times the mean free path if every state has the same path, and at equal specularity and reflection a lower one usually means that walls and grain boundaries cost less. Its mean is that of the mean conductivity. The ballistic conductance is per area of the named plane. Sheets are counted in the double-zone scheme where the space group sticks bands together. A separate HSE06 run did search for a lower state, and the doubts give its result. These values have no lab check of their own.", "conventional_cell_by_method": {"r²SCAN": {"a_A": 3.81}, "PBEsol": {"a_A": 3.7941}, "RPBE": {"a_A": 3.8513}}, "primitive_cell_in_r²SCAN": {"vectors_A": [[3.81, 0.0, 0.0], [0.0, 3.81, 0.0], [0.0, 0.0, 3.81]], "fractional_sites": [["V", 0.0, 0.0, 0.0], ["Ir", 0.0, 0.5, 0.5], ["Ir", 0.5, 0.0, 0.5], ["Ir", 0.5, 0.5, 0.0]]}, "doubts": ["Some of these results are doubtful; see the notes after them."], "by_method": {"r²SCAN": {"rho_lambda_1e-16_ohm_m2": 10.7, "ballistic_conductance_1e15_S_m2": {"(001)": 0.714, "(110)": 0.689, "(111)": 0.704, "mean over all planes": 0.699}, "area_of_both_spins_per_A2": 28.5, "mean_speed_1e5_m_s": 6.86, "states_per_eV_and_atom": 0.42}, "PBEsol": {"rho_lambda_1e-16_ohm_m2": 10.2, "ballistic_conductance_1e15_S_m2": {"(001)": 0.748, "(110)": 0.724, "(111)": 0.738, "mean over all planes": 0.734}, "area_of_both_spins_per_A2": 29.9, "mean_speed_1e5_m_s": 6.47, "states_per_eV_and_atom": 0.479}, "RPBE": {"rho_lambda_1e-16_ohm_m2": 10.7, "ballistic_conductance_1e15_S_m2": {"(001)": 0.715, "(110)": 0.689, "(111)": 0.704, "mean over all planes": 0.7}, "area_of_both_spins_per_A2": 28.5, "mean_speed_1e5_m_s": 6.24, "states_per_eV_and_atom": 0.493}, "r²SCAN with spin–orbit coupling": {"rho_lambda_1e-16_ohm_m2": 11.1, "ballistic_conductance_1e15_S_m2": {"(001)": 0.69, "(110)": 0.665, "(111)": 0.68, "mean over all planes": 0.675}, "area_of_both_spins_per_A2": 27.5, "mean_speed_1e5_m_s": 6.34, "states_per_eV_and_atom": 0.445}, "LAK": {"rho_lambda_1e-16_ohm_m2": 11.1, "ballistic_conductance_1e15_S_m2": {"(001)": 0.688, "(110)": 0.665, "(111)": 0.68, "mean over all planes": 0.674}, "area_of_both_spins_per_A2": 27.5, "mean_speed_1e5_m_s": 6.92, "states_per_eV_and_atom": 0.399}, "TASK": {"rho_lambda_1e-16_ohm_m2": 10.7, "ballistic_conductance_1e15_S_m2": {"(001)": 0.717, "(110)": 0.691, "(111)": 0.707, "mean over all planes": 0.702}, "area_of_both_spins_per_A2": 28.6, "mean_speed_1e5_m_s": 7.18, "states_per_eV_and_atom": 0.403}, "HSE06": {"rho_lambda_1e-16_ohm_m2": 11.3, "ballistic_conductance_1e15_S_m2": {"(001)": 0.669, "(110)": 0.652, "(111)": 0.668, "mean over all planes": 0.661}, "area_of_both_spins_per_A2": 27.0, "mean_speed_1e5_m_s": 8.13, "states_per_eV_and_atom": 0.317}}, "mean_rho_lambda": {"range_across_methods_as_percent_of_their_mean": 10.0, "over_copper's_in_the_same_functional": {"r²SCAN": 1.63, "PBEsol": 1.57, "RPBE": 1.55, "r²SCAN with spin–orbit coupling": 1.69, "LAK": 1.69, "TASK": 1.63, "HSE06": 1.72}}, "sheets_in_r²SCAN_at_0_K_with_at_least_1_percent_of_the_area": [{"copies": 1, "form": "open", "percent_of_the_area": 54.0, "mean_speed_1e5_m_s": 5.19}, {"copies": 1, "form": "closed, around holes", "percent_of_the_area": 23.0, "mean_speed_1e5_m_s": 6.43}, {"copies": 1, "form": "closed, around holes", "percent_of_the_area": 11.0, "mean_speed_1e5_m_s": 8.95}, {"copies": 1, "form": "closed, around holes", "percent_of_the_area": 6.1, "mean_speed_1e5_m_s": 12.1}, {"copies": 1, "form": "closed, around holes", "percent_of_the_area": 5.7, "mean_speed_1e5_m_s": 13.9}], "percent_of_the_projected_states_within_0.1_eV_of_the_Fermi_level_in_r²SCAN": {"V s": 1, "V p": 1, "V d": 35, "Ir s": 2, "Ir p": 3, "Ir d": 59}, "notes_on_the_results": {"doubts": ["In HSE06 the program warned of a possible lower state, with a gap or unpaired spins, though true metals can get that warning too. A search of the primitive cell found one 0.45 meV an atom lower, with moments of up to 0.26 µB. All other HSE06 values here are of the higher state. In HSE06 the lower one's mean ρλ is 11.9e-16 Ω m², or 1.05 times the higher one's. Hybrids tend to overstate metals' magnetism, and no finer mesh was tried, so the real crystal may have no such state."]}, "run_times": ["r²SCAN relaxation of the crystal, with a search for lower electronic states, in the DFT code (4 atoms): 51 s on 32 vCPUs (Intel Xeon).", "PBEsol relaxation of the crystal, with a search for lower electronic states, in the DFT code (4 atoms): 20 s on 32 vCPUs (Intel Xeon).", "RPBE relaxation of the crystal, with a search for lower electronic states, in the DFT code (4 atoms): 32 s on 32 vCPUs (Intel Xeon).", "r²SCAN Fermi surface, in the DFT code (4 atoms): 5 s on 16 vCPUs (AMD EPYC 9R45).", "PBEsol Fermi surface, in the DFT code (4 atoms): 7 s on 16 vCPUs (Intel Xeon 6975P-C).", "RPBE Fermi surface, in the DFT code (4 atoms): 7 s on 16 vCPUs (Intel Xeon 6975P-C).", "r²SCAN with spin–orbit coupling Fermi surface, in the DFT code (4 atoms): 26 s on 16 vCPUs (AMD EPYC 9755).", "LAK Fermi surface, in the DFT code (4 atoms): 11 s on 16 vCPUs (Intel Xeon).", "TASK Fermi surface, in the DFT code (4 atoms): 9 s on 16 vCPUs (Intel Xeon Platinum 8488C).", "HSE06 Fermi surface, in the DFT code (4 atoms): 12 s on 16 vCPUs (AMD EPYC).", "HSE06 Fermi surface after a search for lower electronic states, in the DFT code (4 atoms): 96 s on 16 vCPUs (AMD EPYC)."]}